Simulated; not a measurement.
{"formula": "Hf3Mn", "space_group": "Immm", "property": "plasma frequency and Fermi velocity", "method": {"name": "r²SCAN", "program": "The DFT code and BoltzTraP2 26.3.1", "known_error": "In our tests on 28 metals, its plasma frequencies missed the measured ones by 13% in the median and were mostly too high, most of all in the magnets Fe and FeSn, at 1.7 and 2.6 times the measured."}, "notes": ["BoltzTraP2 interpolated the bands from 438 irreducible k-points. The sums over the Fermi surface are at 300 K, without spin–orbit coupling. The plasma frequency is Drude's, unscreened. All electrons are taken to have one mean free path λ, which isn't calculated. Correlations that make electrons heavier are left out."], "values": {"plasma_frequency_eV": 4.12, "rms_fermi_velocity_1e5_m_per_s": 5.05, "resistivity_times_mean_free_path_1e-16_ohm_m2": 15.3, "lowest_plasma_frequency_eV": 3.7, "highest_plasma_frequency_eV": 4.49, "resistivity_times_mean_free_path_along_best_axis_1e-16_ohm_m2": 13.4, "resistivity_times_mean_free_path_along_worst_axis_1e-16_ohm_m2": 18.7}, "structure": {"cell": {"a": 3.262, "b": 4.794, "c": 9.713}, "sites": [["Hf", "2a", 0, 0, 0], ["Hf", "4j", 0.5, 0, 0.292], ["Mn", "2c", 0.5, 0.5, 0]], "relaxed_in": "r²SCAN", "starting_structure": "a guess, made by putting other elements into a known structure and scaling its cell"}, "ground_state": {"method": "r²SCAN", "program": "dft", "energy_above_hull_meV_per_atom": 96, "magnetic_order": "none"}, "notes_on_the_results": {"notes": ["The plasma frequency is 4.49 eV along a, 4.14 along c and 3.70 along b, with a root mean square of 4.12. On their own k-mesh, these sums have 0.48 states per eV and atom at the Fermi level.", "The resistivity times λ is 13.4 × 10⁻¹⁶ Ω m² along a, 14.6 along c and 18.7 along b, with a harmonic mean of 15.3."]}, "run_times": {"this_property": ["r²SCAN single point with band energies, 3 runs (4 atoms, 576 k-points): from 16 s (bands at 159 k-points) to 24 s (bands at 438 k-points) on 4 vCPUs (AMD EPYC), summing to 59 s.", "BoltzTraP2, band interpolation and Boltzmann transport, 2 runs (4 atoms, 4 bands): 5 s (159 irreducible k-points) and 5 s (438 irreducible k-points) on 4 vCPUs (Intel Xeon).", "Together these used 4.6 vCPU-minutes."]}}